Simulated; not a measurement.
{"formula": "Zr2Ni3In5", "space_group": "Cmc2_1", "property": "Bader charges", "method": {"name": "r²SCAN, with Bader's analysis of the density", "program": "our DFT code", "known_error": "In our tests on over 100 crystals, our DFT code's and VASP's mean charges of an element differed by 0.01 e in the median, and by about 0.3 e at most, in perchlorates, where our DFT code's match a calculation with all the electrons."}, "notes": ["Sites are numbered by element in the order of the structure's list, and are given only where an element's atoms differ by 0.05 e or more.", "A Bader charge is not an oxidation state: in a salt it's usually smaller, and in an alloy it also counts how the atoms share the space.", "Our own script averages the atoms' charges, and gives any maximum of the density on a bond between two like atoms of a non-metal or metalloid to those atoms.", "Electrons between the atoms, as in an electride, count as an atom's unless the density has a maximum there."], "structure": {"cell": {"a": 4.222, "b": 25.482, "c": 6.832}, "sites": [["Zr", "4a", 0, 0.0249, 0], ["Zr", "4a", 0, 0.3294, 0.0623], ["Ni", "4a", 0, 0.1074, 0.7544], ["Ni", "4a", 0, 0.275, 0.5667], ["Ni", "4a", 0, 0.4553, 0.7672], ["In", "4a", 0, 0.0954, 0.3718], ["In", "4a", 0, 0.2062, 0.8508], ["In", "4a", 0, 0.21, 0.2769], ["In", "4a", 0, 0.378, 0.5165], ["In", "4a", 0, 0.4496, 0.1622]], "relaxed_in": "r²SCAN", "starting_structure": "a guess, made by putting other elements into a known structure and scaling its cell"}, "values": {"mean_charges_e": {"Zr": 1.45, "Ni": -0.85, "In": -0.07}, "charges_of_unlike_sites_e": {"Zr1": 1.51, "Zr2": 1.39, "Ni1": -0.93, "Ni2": -0.67, "Ni3": -0.95, "In1": -0.19, "In2": -0.02, "In3": -0.14, "In4": 0.19, "In5": -0.19}, "mean_basin_volumes_Å3": {"Zr": 16.2, "Ni": 16.4, "In": 20.4}}, "ground_state": {"method": "r²SCAN", "program": "our DFT code", "energy_above_hull_meV_per_atom": 66, "magnetic_order": "none"}, "run_times": {"this_property": ["Our DFT code, r²SCAN single point with Bader charges (20 atoms, 288 k-points): 87 s on 16 vCPUs (Intel Xeon)."]}}